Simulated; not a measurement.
{"property": "local vibrational modes of a defect", "host": "zinc-blende InP", "formula": "InP", "defect": "Cd on a site of In paired with Si on a site of In", "symbol": "Cd_In–Si_In", "charge": "0", "space_group_of_the_host": "F-43m", "series": ["Local modes of Si on a site of In paired with another defect, in zinc-blende InP", "Local modes of Cd_In–Si_In in zinc-blende InP, by charge", "Local modes of Cd_In–Si_In(0) across hosts"], "method": "Every value is calculated by DFT, and not measured, in the plane-wave PAW program VASP 6.6.1, and is in the meta-GGA r²SCAN unless it's under another method's name. The cell has 64 sites, on the lattice of r²SCAN in our DFT code, with a shifted 2×2×2 k-mesh, a cutoff of 500 eV and the PAW files Cd_GW, In_d, P_GW and Si. Each run began with a rough one in PBEsol. The form and spin that it starts from were the lowest at this charge in HSE06, in a search of many sites, shapes and spins in our DFT code, on an earlier build, in which this charge is stable for some Fermi levels. That leaves out states whose carrier spreads into the host's bands. Such a search misses a lower form in about 4% of cases. r²SCAN relaxed that start, and moved the light atom (Si#1) by ±0.02 Å along three axes. The other force constants began as the perfect supercell's in r²SCAN, with guessed springs for new bonds. Those that a local mode needs were then calculated, by further moves along it, until at least 95% of it lay along calculated moves. That analysis is by our own code. To compare methods, r²SCAN, the screened hybrid HSE06 and the GGAs PBEsol and RPBE were each set to relax the defect in a cell of 64 sites with one k-point, and to move it there along the highest of those modes, up to three (only the highest of a degenerate set), allowing for a small change in their shape. All keep that one lattice. Each method's own would change its values. There is no dispersion term, spin–orbit coupling, temperature or zero-point expansion of the lattice.", "lab_check": "For modes of heavier atoms, r²SCAN passed a check against 45 measured lines in semiconductors, with none in an oxide. It found no mode for one. Its harmonic values of the rest were 2.0% off on average and 9% at worst, and its changes between defects in one host were 8% off, with the right sign in 269 of the 270 that were over 3%. HSE06 was about 2% off, and PBEsol and RPBE 3 to 4% too low. Over both H and heavier atoms, 45 isotope shifts were 4.6% off. Most of the measured lines were read in abstracts, reviews and tables, and no mode in a gap of the host's bands was among them.", "known_error": "No larger cell was tried in this host. In silicon, a cell of this size with this k-mesh mostly gave wavenumbers up to 3% lower than one of 216 sites, and another structure for H beside Pt or Ag. Harder PAW files at 950 eV changed 115 defects' modes by 0.5% on average and 7% at most. Moving every atom changed three defects' by at most 0.2%. A mode near a band's edge can count as local in one cell and not in another, and one can be missed if it's weakly localised, above all in a gap, or if it lies mostly on a displaced neighbour. Under 1,000 cm⁻¹ HSE06's values, which come from its forces, are now and then rough. ", "definitions": "A local mode here lies outside the perfect crystal's phonon bands (over 1% above their top, or in a gap and 2.5% clear of them), and has at least 30% of its kinetic energy on the light atoms and their neighbours. The defect's other atoms may have modes of their own, which are given apart, and only where they were calculated and lie over 2% above the bands. The point group is that of the atoms within about 3 Å of the defect, to 0.05 Å. Modes that it makes degenerate are given as one, at their mean, since the cell's shape and its k-points can split them, and can lower the point group too. Wavenumbers are harmonic unless they're called anharmonic, and are for each element's commonest isotope. Whether a mode shows in infrared absorption or Raman scattering isn't calculated. A light atom's force constants and own wavenumbers are with every other atom held, along its three principal axes, and aren't lines of a spectrum. Its quartiles are those of the wavenumbers among which its kinetic energy along that axis is shared once all atoms move. Inside the host's bands these are rough, since they rest mostly on the perfect crystal's force constants, and are no sharp lines. A small v is a vacancy.", "notes": ["It may have further local modes, whose calculation didn't settle."], "structure_in_r²SCAN": {"shape": "One Cd lies on a 4-fold site of In, with 4 P at 2.55 to 2.62 Å. One Si lies on a 4-fold site of In, with 4 P at 2.28 to 2.32 Å. Those two atoms are 4.13 Å apart.", "point_group": "Cs", "atoms_Å": {"Si#1": "0.000 0.000 0.000", "P#2": "-1.326 -1.299 1.327", "P#3": "1.349 -1.313 -1.347", "P#4": "-1.335 1.359 -1.330", "P#5": "1.331 1.357 1.336", "Cd#6": "-2.921 0.037 2.923", "In#7": "2.920 0.059 -2.919", "In#8": "-2.923 -0.005 -2.918"}, "largest_force_left_eV/Å": 0.009}, "electrons_in_r²SCAN": {"net_spin_μB": 0, "least_gap_within_one_spin_at_the_k_point_eV": 1.8, "energies_of_other_net_spins_above_it_unrelaxed_with_64_sites_and_one_k_point_eV": {"2 μB": 1.81}}, "top_of_the_host's_phonon_bands_in_r²SCAN": "341 cm⁻¹, from the force constants of a perfect cell of 216 sites. Those lack the long-range field of the longest longitudinal optical waves, which may lie higher, or in a gap. Without that field a gap among the optical bands can also close, and a mode in it then isn't listed.", "local_modes": [{"r²SCAN_wavenumber_cm⁻¹": 427, "degeneracy": 1, "lies": "25% above the host's phonon bands", "motion": "It mainly stretches P#2–Si#1.", "shares_of_its_kinetic_energy": {"Si#1": 0.6, "P#2": 0.29, "P#3": 0.05}, "moves_for_a_longest_of_1": {"Si#1": "0.64 0.43 -0.64", "P#2": "-0.39 -0.38 0.39", "P#3": "-0.20 0.07 0.19", "P#4": "-0.02 -0.10 0.12", "P#5": "-0.13 -0.10 0.02"}, "changes_of_bonds_with_those_moves": {"Si#1–P#2": 1.65, "Si#1–P#3": -0.77, "Si#1–P#4": -0.36, "Si#1–P#5": -0.37}, "direction_of_Si#1's_move": "10° from a ⟨111⟩ direction", "isotopes_in_r²SCAN": [{"change": "³⁰Si in place of ²⁸Si at Si#1", "wavenumber_cm⁻¹": 419, "shift_cm⁻¹": -8.6}], "by_method_with_64_sites_and_one_k_point_cm⁻¹": {"r²SCAN": 430, "HSE06": 438, "PBEsol": 419, "RPBE": 432}, "methods'_range_as_%_of_their_mean": 4.4}, {"r²SCAN_wavenumber_cm⁻¹": 408, "degeneracy": 1, "lies": "19% above the host's phonon bands", "shares_of_its_kinetic_energy": {"Si#1": 0.58, "P#3": 0.22, "P#4": 0.09, "P#5": 0.07}, "moves_for_a_longest_of_1": {"Si#1": "-0.33 0.90 0.28", "P#2": "-0.02 -0.15 0.03", "P#3": "0.32 -0.38 -0.31", "P#4": "0.19 -0.29 0.12", "P#5": "-0.10 -0.27 -0.17"}, "changes_of_bonds_with_those_moves": {"Si#1–P#2": 0.28, "Si#1–P#3": 1.45, "Si#1–P#4": -0.91, "Si#1–P#5": -0.81}, "direction_of_Si#1's_move": "26° from a ⟨100⟩ direction", "isotopes_in_r²SCAN": [{"change": "³⁰Si in place of ²⁸Si at Si#1", "wavenumber_cm⁻¹": 400, "shift_cm⁻¹": -7.9}], "by_method_with_64_sites_and_one_k_point_cm⁻¹": {"r²SCAN": 409, "HSE06": 418, "PBEsol": 400, "RPBE": 412}, "methods'_range_as_%_of_their_mean": 4.3}, {"r²SCAN_wavenumber_cm⁻¹": 403, "degeneracy": 1, "lies": "18% above the host's phonon bands", "shares_of_its_kinetic_energy": {"Si#1": 0.59, "P#5": 0.19, "P#4": 0.17}, "moves_for_a_longest_of_1": {"Si#1": "-0.69 -0.03 -0.72", "P#2": "0.11 0.00 0.11", "P#3": "0.08 0.01 0.11", "P#4": "0.32 -0.23 0.32", "P#5": "0.33 0.25 0.33"}, "changes_of_bonds_with_those_moves": {"Si#1–P#4": -1.3, "Si#1–P#5": 1.36}, "direction_of_Si#1's_move": "2° from a ⟨110⟩ direction", "isotopes_in_r²SCAN": [{"change": "³⁰Si in place of ²⁸Si at Si#1", "wavenumber_cm⁻¹": 395, "shift_cm⁻¹": -7.9}], "by_method_with_64_sites_and_one_k_point_cm⁻¹": {"r²SCAN": 404, "HSE06": 412, "PBEsol": 393, "RPBE": 408}, "methods'_range_as_%_of_their_mean": 4.7}, {"r²SCAN_wavenumber_cm⁻¹": 274, "degeneracy": 1, "lies": "in the gap between the host's phonon bands, from 179 to 295 cm⁻¹", "motion": "It's mostly a motion of other atoms, with under a tenth of its kinetic energy on Si#1.", "shares_of_its_kinetic_energy": {"P#4": 0.33, "P#5": 0.29, "P#3": 0.1, "P#2": 0.08, "In#8": 0.02}, "moves_for_a_longest_of_1": {"Si#1": "-0.04 0.00 -0.04", "P#2": "-0.34 0.00 -0.34", "P#3": "-0.41 -0.05 -0.36", "P#4": "0.39 0.83 0.39", "P#5": "0.39 -0.78 0.34", "In#8": "-0.06 -0.10 -0.06"}}, {"r²SCAN_wavenumber_cm⁻¹": 270, "degeneracy": 1, "lies": "in the gap between the host's phonon bands, from 179 to 295 cm⁻¹", "motion": "It's mostly a motion of other atoms, with under a tenth of its kinetic energy on Si#1.", "shares_of_its_kinetic_energy": {"P#2": 0.53, "P#3": 0.14, "P#4": 0.09, "P#5": 0.09, "Cd#6": 0.02}, "moves_for_a_longest_of_1": {"Si#1": "0.05 0.00 -0.05", "P#2": "-0.43 0.80 0.41", "P#3": "-0.12 -0.48 0.16", "P#4": "0.29 -0.01 -0.31", "P#5": "0.29 0.04 -0.30", "Cd#6": "0.05 -0.07 -0.06", "In#7": "0.03 0.05 -0.03"}}, {"r²SCAN_wavenumber_cm⁻¹": 210, "degeneracy": 1, "lies": "in the gap between the host's phonon bands, from 179 to 295 cm⁻¹", "shares_of_its_kinetic_energy": {"Si#1": 0.27, "P#2": 0.13, "P#5": 0.12, "P#4": 0.1, "P#3": 0.08}, "moves_for_a_longest_of_1": {"Si#1": "-0.15 -0.99 0.07", "P#2": "-0.34 -0.47 0.31", "P#3": "0.10 -0.48 -0.13", "P#4": "0.16 -0.51 0.18", "P#5": "-0.24 -0.53 -0.23", "Cd#6": "0.04 -0.05 -0.04"}, "direction_of_Si#1's_move": "9° from a ⟨100⟩ direction", "isotopes_in_r²SCAN": [{"change": "³⁰Si in place of ²⁸Si at Si#1", "wavenumber_cm⁻¹": 208, "shift_cm⁻¹": -2.0}]}, {"r²SCAN_wavenumber_cm⁻¹": 206, "degeneracy": 1, "lies": "in the gap between the host's phonon bands, from 179 to 295 cm⁻¹", "shares_of_its_kinetic_energy": {"Si#1": 0.27, "P#4": 0.2, "P#5": 0.16, "In#8": 0.06, "P#3": 0.04, "P#2": 0.03}, "moves_for_a_longest_of_1": {"Si#1": "-0.77 0.08 -0.64", "P#2": "-0.24 0.02 -0.17", "P#3": "-0.30 0.06 -0.17", "P#4": "-0.58 0.30 -0.50", "P#5": "-0.50 -0.22 -0.51", "In#8": "0.17 0.07 0.16"}, "direction_of_Si#1's_move": "7° from a ⟨110⟩ direction", "isotopes_in_r²SCAN": [{"change": "³⁰Si in place of ²⁸Si at Si#1", "wavenumber_cm⁻¹": 204, "shift_cm⁻¹": -1.9}]}, {"r²SCAN_wavenumber_cm⁻¹": 201, "degeneracy": 1, "lies": "in the gap between the host's phonon bands, from 179 to 295 cm⁻¹", "shares_of_its_kinetic_energy": {"Si#1": 0.24, "P#2": 0.19, "P#3": 0.18, "In#7": 0.07, "Cd#6": 0.04, "P#5": 0.03, "P#4": 0.03}, "moves_for_a_longest_of_1": {"Si#1": "-0.62 0.14 0.77", "P#2": "-0.56 -0.11 0.60", "P#3": "-0.49 0.36 0.55", "P#4": "-0.19 0.04 0.24", "P#5": "-0.13 0.11 0.30", "Cd#6": "0.13 -0.06 -0.13", "In#7": "0.17 0.07 -0.18"}, "direction_of_Si#1's_move": "10° from a ⟨110⟩ direction", "isotopes_in_r²SCAN": [{"change": "³⁰Si in place of ²⁸Si at Si#1", "wavenumber_cm⁻¹": 200, "shift_cm⁻¹": -1.7}]}], "light_atoms_in_r²SCAN": [{"atom": "Si#1", "neighbours_Å": {"P#2": 2.282, "P#3": 2.314, "P#4": 2.323, "P#5": 2.324}, "principal_axes": [{"axis": "-0.64 -0.43 0.64", "force_constant_eV/Å²": 12.8, "own_wavenumber_cm⁻¹": 353, "quartiles_cm⁻¹": [200, 430, 430]}, {"axis": "-0.35 0.90 0.25", "force_constant_eV/Å²": 11.6, "own_wavenumber_cm⁻¹": 336, "quartiles_cm⁻¹": [210, 410, 410]}, {"axis": "-0.68 -0.07 -0.73", "force_constant_eV/Å²": 11.4, "own_wavenumber_cm⁻¹": 333, "quartiles_cm⁻¹": [210, 400, 400]}]}], "bonds_by_method_with_64_sites_and_one_k_point_Å": {"mean from Si#1 to P#2, P#3, P#4 and P#5": {"r²SCAN": 2.311, "HSE06": 2.312, "PBEsol": 2.319, "RPBE": 2.307}}, "host_crystal": {"primitive_cell_Å": ["2.9534 -2.9534 0.0000", "-2.9534 0.0000 -2.9533", "2.9534 2.9534 0.0000"], "supercell_matrices": {"64 sites": [[-2, -4, -2], [-2, 0, 2], [-2, 0, -2]]}}, "run_times": ["r²SCAN relaxation, force constants and local modes, in VASP, in the small cell, on a 2×2×2 k-mesh (64 atoms): 12,300 s on 32 vCPUs (Intel Xeon).", "r²SCAN relaxation and displacements, in VASP, in the small cell (64 atoms): 1,162 s on 16 vCPUs (Intel Xeon).", "HSE06 relaxation and displacements, in VASP, in the small cell (64 atoms): 3,161 s on 32 vCPUs (AMD EPYC).", "PBEsol relaxation and displacements, in VASP, in the small cell (64 atoms): 597 s on 16 vCPUs (AMD EPYC).", "RPBE relaxation and displacements, in VASP, in the small cell (64 atoms): 543 s on 16 vCPUs (Intel Xeon).", "r²SCAN single point at another spin, in VASP, in the small cell (64 atoms): 179 s on 16 vCPUs (Intel Xeon)."]}